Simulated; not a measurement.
{"film": "amorphous In–Ga–Zn oxide (In:Ga:Zn = 3:1:1)", "defect": "two H in an oxygen vacancy", "series": "Pairs of H in oxygen vacancies in amorphous In–Ga–Zn oxide (In:Ga:Zn = 3:1:1), from site to site", "method": "Plane-wave PAW DFT in our DFT code, at the one k-point (¼, ¼, ¼) and at the film's own fixed lattice. r²SCAN found the structures, with the middle of a smooth cutoff at 330 eV in the searches and then at 540 eV. HSE06, DD-PBE0 and HISS are single points at those structures, at 510 eV. DD-PBE0 has 1/ε∞ = 0.26 of exact exchange, by the film's calculated ε∞, and HISS is a double range-separated hybrid. An even number of electrons was relaxed without spin, and then tested for a lower magnetic state in r²SCAN, but in the hybrids only at saddles with a narrow gap. \"HSE06, relaxed\" is no single point, but has each structure converged again in HSE06. At each charge DFT relaxed starting structures about the site, and for a full shell that stayed there a learned potential proposed more. The lowest form at the site was taken, which needn't be the lowest in the cell. Where hops were searched, it then settled, step by step, into any lower minimum that it reaches with its electrons kept, either over less than 0.2 eV or, if that minimum is no hop away, by a way no higher than its lowest hop. Values are for the settled form unless they say otherwise. At charge 0 only forms with both H on metals were searched, and others may lie lower. At +2, which was searched less widely, the pair is H₂, or one H on metal with a hydroxyl near it. A hop moves an O or H by over 1.5 Å to another site, or changes what an H is bonded to. It keeps any trapped electrons at every minimum and saddle on its way, and in r²SCAN has a barrier back of at least 0.15 eV. Its barrier is r²SCAN's highest saddle over the start, with no zero-point energy or correction for images. Where it has several, those within 0.1 eV of that one were tested too, and some lower ones, as where its prefactor is large. Its rate adds the waiting time over any of them that lengthens the wait by a quarter or more in some method. An untested one may still be the slowest. A rate is along that one way, and counts no time in any minimum but the start. A hop's end may fall further. A single hop may be undone, so these aren't the activation energies of diffusion. Climbing-image nudged elastic bands (NEBs) ran towards the likeliest neighbouring minima. A saddle was sought at each hump, and any that converged was relaxed down both sides, until saddles, or NEBs with no hump, joined the two ends, or a few rounds had run. The lowest hops found are given, with each sort of end in turn. Rates are from harmonic transition-state theory with quantum modes and no thermal expansion, times Skodje and Truhlar's tunnelling factor for a parabolic barrier. A prefactor is one saddle's rate divided by exp(−barrier/kT), so it includes the zero-point energy, which the barrier leaves out. Every method's rate has r²SCAN's prefactor, in which any other mode within 15 cm⁻¹ of zero counts as 15. The modes are the whole cell's, at the lower cutoff. Structures and charges are r²SCAN's. In, Ga and Zn count as bonded to O within 2.65, 2.35 and 2.5 Å, and to H within 2.45, 2.2 and 2.25. A bond to O is broken or made if it passes that by 0.15 Å on both sides. Coordinates are in Å from the O, the vacant site, the H or the middle of two H.", "film's_making": "The film is modelled by 8 cubic, periodic and stoichiometric cells of 168 atoms, with no surface and no hydrogen of their own. A learned potential cooled each from a melt, at 10 K/ps from 1,900 to 700 K, at no pressure. r²SCAN relaxed the cells to zero pressure, though a cube keeps a shear stress of about 1 GPa, and aged them: it put a vacancy (neutral, and +2) or a proton at each O, or a hydride beside each metal atom, relaxed, undid that and relaxed again, and kept any form that was over 0.04 eV lower with no O–O or metal–metal bond. A wider search can still find lower ones. A sputtered or ALD film isn't made so, and its structure may differ.", "known_errors": "At 34 sites r²SCAN's search was repeated with twice the effort and another seed. Of their 50 lowest barriers, 37 stayed within 0.05 eV. The rest moved by a median of 24%, and three several-fold, mostly as the defect began in another form. At the full cutoff and with opposite finite differences, 12 hops' r²SCAN prefactors moved by 0.08 of a decade (root mean square; 20%), but the harmonic approximation itself wasn't tested. Converged again in cells eight times as large, in r²SCAN at the lower cutoff, 61 barriers moved by 0.10 eV (root mean square; 12% of their mean), and most where the defect rearranges the film widely. Nine more had saddles whose filled level lay over r²SCAN's conduction edge or within 0.3 eV of it, and at least four of those ionised. Even with their electrons kept at the defect, the nine fell by 25% on average (17% in HSE06 at those structures), and two by over 75%. At the same structures, 31 r²SCAN barriers differed in VASP by 0.05 eV (root mean square; 6%). Against the RPA at the same structures, 36 barriers of defects with H were on average 12% lower in r²SCAN, and 7 to 8% in HSE06 and DD-PBE0, while HISS's scattered by 12%. For 24 of bare vacancies, the root mean square difference was 5% in HSE06 and DD-PBE0, 10% in r²SCAN and 14% in HISS.", "lab_check": "We found no measured barrier or rate that is known to be this defect's, so these values are unchecked. Models of films' anneals and transistors' drift that were built on like calculations have missed their tests against measurements.", "cell": {"atoms": "In42 Ga14 Zn14 O98", "side_Å": 13.07, "film's_density_g/cm³": 6.27}, "site": "cell 5, site 107 (In3Zn), an O that was chosen at random, apart from its cell's others", "charges": [{"charge": "0", "start": {"vacant_O_site_in_the_perfect_film": {"its_metals_(and_how_many_O_each_has)": "Zn at 2.07 Å (4 O), In at 2.12 Å (6 O), In at 2.16 Å (6 O), In at 2.22 Å (5 O)", "Bader_charge_e": -1.29, "electron's_potential_energy_over_the_mean_at_O_eV": -0.2}, "hydrogen_is": "two H on metals", "hydrogen": [{"nearest_O_Å": 2.547, "its_metals": "In at 1.91 Å (5 O), In at 2.08 Å (5 O), In at 2.37 Å (5 O)", "other_H_Å": 2.297, "Bader_charge_e": -0.49}, {"nearest_O_Å": 2.486, "its_metals": "Zn at 1.67 Å (3 O), In at 1.94 Å (5 O)", "other_H_Å": 2.297, "Bader_charge_e": -0.47}]}, "search": "31 relaxations at neighbouring places, 21 NEBs and 26 saddles", "ionising": "It can give electrons to the conduction band, as it becomes one H on metal and a hydroxyl. In r²SCAN the lowest such way found has its top 1.00 eV over the start. That is only an upper bound, and has no rate, since the band lies well over its true edge at this k-point.", "hops": [{"hop": "H moves among the metals", "saddles_on_the_way": 1, "H_moves_Å": [0.92, 1.98], "film's_change": {"furthest_move": "O by 1.82 Å", "move_over_0.5_Å": "2 O and 1 Zn", "bonds_broken": "2 Zn–O", "bonds_made": "1 In–O and 2 Zn–O"}, "saddle": {"its_unstable_mode_moves_most": "O", "hydrogen": [{"nearest_O_Å": 2.624, "its_metals": "In at 1.89 Å (5 O), In at 2.02 Å (5 O)", "other_H_Å": 2.62, "Bader_charge_e": -0.48}, {"nearest_O_Å": 2.559, "its_metals": "Zn at 1.57 Å (2 O)", "other_H_Å": 2.62, "Bader_charge_e": -0.41}], "moving_O's_metals": "In at 2.00 Å (5 O), In at 2.06 Å (5 O)", "atoms_within_3.5_Å_of_the_moving_O_xyz": "O 0.00 0.00 0.00; In -0.50 1.26 1.47; In -1.13 -1.68 -0.38; H 0.26 -2.03 1.62; Zn 1.71 -1.47 1.41; O -1.37 -0.79 -2.34; In -1.09 1.21 -2.68; Zn 2.37 2.31 0.32; O 0.82 2.99 1.26; O 0.41 2.53 -2.21; O 0.16 -3.40 -0.54", "imaginary_wavenumber_cm⁻¹": 140}, "end": {"hydrogen_is": "two H on metals", "hydrogen": [{"nearest_O_Å": 2.658, "its_metals": "In at 1.93 Å (5 O), In at 2.03 Å (5 O)", "other_H_Å": 3.253, "Bader_charge_e": -0.49}, {"nearest_O_Å": 2.525, "its_metals": "Zn at 1.58 Å (2 O), In at 2.38 Å (5 O), In at 2.41 Å (5 O)", "other_H_Å": 3.253, "Bader_charge_e": -0.43}]}, "end_over_the_start_eV": {"r²SCAN": -0.19, "HSE06": -0.1, "DD-PBE0": -0.09, "HISS": -0.02, "HSE06, relaxed": -0.1}, "barrier_eV": {"r²SCAN": 0.35, "HSE06": 0.4, "DD-PBE0": 0.41, "HISS": 0.48, "HSE06, relaxed": 0.4}, "barrier's_range_across_methods": {"eV": 0.13, "percent_of_their_mean": 31}, "zero-point_change_eV": -0.04, "rates": {"100 °C": {"prefactor_THz": 38.0, "log10_of_the_rate_per_second": {"r²SCAN": 8.8, "HSE06": 8.1, "DD-PBE0": 8.1, "HISS": 7.1, "HSE06, relaxed": 8.2}, "range_in_decades": 1.7, "H's_rate_over_D's": 1.0}, "250 °C": {"prefactor_THz": 35.0, "log10_of_the_rate_per_second": {"r²SCAN": 10.1, "HSE06": 9.7, "DD-PBE0": 9.6, "HISS": 8.9, "HSE06, relaxed": 9.7}, "range_in_decades": 1.2, "H's_rate_over_D's": 1.0}, "400 °C": {"prefactor_THz": 34.0, "log10_of_the_rate_per_second": {"r²SCAN": 10.9, "HSE06": 10.5, "DD-PBE0": 10.5, "HISS": 9.9, "HSE06, relaxed": 10.5}, "range_in_decades": 0.9, "H's_rate_over_D's": 1.0}}}, {"hop": "H moves among the metals", "saddles_on_the_way": 2, "H_moves_Å": [3.46, 1.74], "film's_change": {"furthest_move": "O by 0.97 Å", "move_over_0.5_Å": "4 O, 2 Zn, 2 In and 1 Ga", "bonds_broken": "3 In–O, 1 Ga–O and 1 Zn–O", "bonds_made": "4 In–O, 1 Ga–O and 1 Zn–O"}, "saddle": {"its_unstable_mode_moves_most": "H", "hydrogen": [{"nearest_O_Å": 2.189, "its_metals": "In at 1.78 Å (3 O), In at 2.19 Å (5 O)", "other_H_Å": 2.842, "Bader_charge_e": -0.38}, {"nearest_O_Å": 2.663, "its_metals": "In at 2.04 Å (5 O), Zn at 2.09 Å (3 O), In at 2.12 Å (3 O)", "other_H_Å": 2.842, "Bader_charge_e": -0.5}], "atoms_within_3.5_Å_of_the_moving_H_xyz": "H 0.00 0.00 0.00; In -1.60 0.28 -0.72; O 1.07 1.82 0.56; In -0.24 0.77 2.04; O -1.09 -2.15 0.24; In 0.85 -2.19 1.03; O 1.58 -1.77 -1.01; O -2.37 0.09 1.28; Zn 1.95 1.55 -1.16; H -0.81 0.50 -2.68; O 0.24 -1.13 2.78; O -1.80 2.34 -0.75; Ga -2.54 -1.81 1.49", "imaginary_wavenumber_cm⁻¹": 155}, "end": {"hydrogen_is": "two H on metals", "hydrogen": [{"nearest_O_Å": 2.272, "its_metals": "In at 1.82 Å (5 O), In at 1.96 Å (4 O)", "other_H_Å": 3.66, "Bader_charge_e": -0.4}, {"nearest_O_Å": 2.671, "its_metals": "In at 1.82 Å (4 O), In at 2.26 Å (5 O)", "other_H_Å": 3.66, "Bader_charge_e": -0.45}]}, "end_over_the_start_eV": {"r²SCAN": -0.04, "HSE06": 0.0, "DD-PBE0": 0.0, "HISS": 0.0, "HSE06, relaxed": -0.01}, "barrier_eV": {"r²SCAN": 0.51, "HSE06": 0.47, "DD-PBE0": 0.47, "HISS": 0.48, "HSE06, relaxed": 0.46}, "barrier's_range_across_methods": {"eV": 0.05, "percent_of_their_mean": 10}, "zero-point_change_eV": -0.04, "rates": {"100 °C": {"prefactor_THz": 72.0, "log10_of_the_rate_per_second": {"r²SCAN": 7.0, "HSE06": 7.6, "DD-PBE0": 7.5, "HISS": 7.4, "HSE06, relaxed": 7.6}, "range_in_decades": 0.6, "H's_rate_over_D's": 1.4}, "250 °C": {"prefactor_THz": 60.0, "log10_of_the_rate_per_second": {"r²SCAN": 8.9, "HSE06": 9.3, "DD-PBE0": 9.3, "HISS": 9.2, "HSE06, relaxed": 9.3}, "range_in_decades": 0.4, "H's_rate_over_D's": 1.3}, "400 °C": {"prefactor_THz": 55.0, "log10_of_the_rate_per_second": {"r²SCAN": 9.9, "HSE06": 10.3, "DD-PBE0": 10.2, "HISS": 10.2, "HSE06, relaxed": 10.3}, "range_in_decades": 0.3, "H's_rate_over_D's": 1.2}}}, {"hop": "from two H on metals to H₂", "saddles_on_the_way": 2, "H_moves_Å": [3.67, 1.65], "film's_change": {"furthest_move": "Zn by 0.85 Å", "move_over_0.5_Å": "2 Zn and 2 O", "bonds_broken": "2 In–O and 1 Zn–O", "bonds_made": "2 In–O, 1 Ga–O and 1 Zn–O"}, "saddle": {"its_unstable_mode_moves_most": "H", "hydrogen": [{"nearest_O_Å": 2.734, "its_metals": "In at 1.86 Å (4 O), In at 2.35 Å (5 O)", "other_H_Å": 1.144, "Bader_charge_e": -0.19}, {"nearest_O_Å": 2.431, "its_metals": "Zn at 1.64 Å (3 O), In at 2.37 Å (5 O)", "other_H_Å": 1.144, "Bader_charge_e": -0.33}], "atoms_within_3.5_Å_of_the_moving_H_xyz": "H 0.00 0.00 0.00; H -0.36 0.70 -0.83; In -0.81 -0.24 1.66; In -1.44 -1.37 -1.26; Zn 0.27 2.19 -1.12; O -2.60 -0.76 0.41; O 0.62 -1.71 -2.08; O -1.27 1.86 1.71; Zn 2.44 1.04 1.15; In 2.18 -1.78 -0.67; O 1.37 2.70 0.46; O 3.19 0.16 -0.36; O 1.60 1.50 -2.37; O -1.36 0.11 -2.96; O 1.51 0.99 2.89; O 2.23 -2.15 1.44; O -0.89 -3.32 -0.51", "imaginary_wavenumber_cm⁻¹": 1084}, "end": {"hydrogen_is": "H₂", "hydrogen": [{"nearest_O_Å": 2.096, "other_H_Å": 0.742, "Bader_charge_e": -0.02}, {"nearest_O_Å": 2.099, "other_H_Å": 0.742, "Bader_charge_e": -0.03}], "trapped_electrons": {"of_the_highest_filled_level": "In with 4 O has 28% (and gains 0.84 e), In with 5 O has 8% (and gains 0.22 e)", "closest_of_those_metals": "In–In at 2.94 Å, against 3.23 in the perfect film"}}, "end_over_the_start_eV": {"r²SCAN": 0.29, "HSE06": 0.44, "DD-PBE0": 0.47, "HISS": 0.73, "HSE06, relaxed": 0.42}, "barrier_eV": {"r²SCAN": 1.22, "HSE06": 1.38, "DD-PBE0": 1.42, "HISS": 1.66, "HSE06, relaxed": 1.38}, "barrier's_range_across_methods": {"eV": 0.44, "percent_of_their_mean": 31}, "zero-point_change_eV": -0.1, "rates": {"100 °C": {"prefactor_THz": 800.0, "log10_of_the_rate_per_second": {"HSE06": -3.8, "DD-PBE0": -4.3, "HISS": -7.5, "HSE06, relaxed": -3.7}, "range_in_decades": 3.8, "H's_rate_over_D's": 3.0}, "250 °C": {"prefactor_THz": 320.0, "log10_of_the_rate_per_second": {"HSE06": 1.2, "DD-PBE0": 0.8, "HISS": -1.5, "HSE06, relaxed": 1.2}, "range_in_decades": 2.7, "H's_rate_over_D's": 2.0}, "400 °C": {"prefactor_THz": 230.0, "log10_of_the_rate_per_second": {"HSE06": 4.0, "DD-PBE0": 3.7, "HISS": 1.9, "HSE06, relaxed": 4.0}, "range_in_decades": 2.1, "H's_rate_over_D's": 1.7}}, "notes": ["At the saddle, in r²SCAN, the highest filled level lies over the conduction edge or within 0.3 eV of it, so in a larger cell the band may take its electrons."]}]}], "note_on_the_runs": "A run of rough relaxations has up to four, with the time of all and the steps of the longest.", "run_times": ["rough r²SCAN relaxations of a search, in our DFT code, 8 runs (169 atoms): 346 to 891 s each on 8 vCPUs (AMD EPYC).", "rough r²SCAN bands, with their saddles and descents, in our DFT code, 21 runs (169 atoms): 103 to 2,899 s each on 8 vCPUs (AMD EPYC).", "r²SCAN saddle search and single point, in our DFT code, 4 runs (169 atoms): 336 to 798 s each on 8 vCPUs (AMD EPYC, Intel Xeon).", "single points in HSE06, DD-PBE0, HISS, with the search for lower states, in our DFT code, 6 runs (169 atoms): 37 to 139 s each on one H200.", "HSE06 saddle search and single point, in our DFT code, 3 runs (169 atoms): 27 to 38 s each on one H200.", "r²SCAN relaxation and single point, in our DFT code, 3 runs (169 atoms): 254 to 418 s each on 8 vCPUs (AMD EPYC).", "HSE06 relaxation and single point, in our DFT code, 3 runs (169 atoms): 30 to 35 s each on one H200.", "the whole cell's rough r²SCAN force constants, by finite differences, in our DFT code, 4 runs (169 atoms): 182 to 231 s each on one H200."]}